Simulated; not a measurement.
{"formula": "SrMgGe2O6", "space_group": "C2/c", "property": "effective masses", "method": {"name": "r²SCAN without spin–orbit coupling or phonons, as the bare bands' conductivity masses, averaged over each edge's carriers at 300 K", "program": "The DFT code and BoltzTraP2 26.3.1", "known_error": "We have no test on bands as narrow as its holes', whose masses depend strongly on the functional, and whose real carriers often hop as small polarons, while in our tests the electrons' masses of 12 semiconductors were 8% off HSE06's."}, "notes": ["A carrier's mass is the harmonic mean over directions.", "The distance to the next band is the least at one k-point, among the states within 0.1 eV of the edge.", "Coordinates of k are in the reciprocal axes of the conventional cell.", "The remaining notes are on the crystal's structure and ground state.", "The gap in r²SCAN is typically 20 to 30% too narrow, by our tests."], "values": {"electron_mass_mₑ": 0.41, "electron_masses_by_direction_mₑ": {"at 2° from c": 0.38, "at 2° from the normal to the bc plane": 0.42, "along b": 0.43}, "electron_density_of_states_mass_mₑ": 0.4, "effective_density_of_conduction_states_at_300_K_per_cm3": 6.3e+18, "conduction_bottom_at": "Γ", "distance_to_the_next_conduction_band_eV": 1.91, "hole_mass_mₑ": 6.2, "hole_masses_by_direction_mₑ": {"at 9° from [10−1]": 2.9, "at 25° from [101]": 13, "along b": 17}, "hole_density_of_states_mass_mₑ": 13, "effective_density_of_valence_states_at_300_K_per_cm3": 1.2e+21, "valence_top_at": "zone-boundary point k = (1, 0, 0)", "distance_to_the_next_valence_band_eV": 0.01}, "structure": {"cell": {"a": 10.225, "b": 9.265, "c": 5.49, "beta": 105.64}, "sites": [["Sr", "4e", 0, 0.1931, 0.25], ["Mg", "4e", 0, 0.5889, 0.25], ["Ge", "8f", 0.2191, 0.0969, 0.7906], ["O", "8f", 0.1065, 0.4176, 0.1294], ["O", "8f", 0.1426, 0.2599, 0.694], ["O", "8f", 0.1451, 0.0194, 0.0213]], "relaxed_in": "r²SCAN", "starting_structure": "a guess, made by putting other elements into another crystal's structure, and relaxing or resizing it with learned potentials"}, "ground_state": {"method": "r²SCAN", "program": "dft", "energy_above_hull_meV_per_atom": 0, "magnetic_order": "none"}, "run_times": {"this_property": ["r²SCAN single point with band energies, 5 runs (20 atoms, 40 k-points): from 9 s (bands at 66 k-points) to 23 s (bands at 320 k-points) on 16 vCPUs (AMD EPYC), summing to 75 s.", "r²SCAN single point with band energies (20 atoms, 40 k-points, bands at 1 k-point): 9 s on 4 vCPUs (AMD EPYC).", "BoltzTraP2, band interpolation and Boltzmann transport (20 atoms, 7 bands, 592 irreducible k-points): 7 s on 4 vCPUs (AMD EPYC).", "Together these used 21 vCPU-minutes."]}}